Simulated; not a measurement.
{"formula": "Bi2O(SeO4)2", "space_group": "P-1", "property": "effective masses", "method": {"name": "r²SCAN without spin–orbit coupling or phonons, as the bare bands' conductivity masses, averaged over each edge's carriers at 300 K", "program": "The DFT code and BoltzTraP2 26.3.1"}, "notes": ["A carrier's mass is the harmonic mean over directions.", "The distance to the next band is the least at one k-point, among the states within 0.1 eV of the edge.", "A density-of-states mass gives the effective density of states at 300 K, and can lie under the conductivity mass where a band isn't parabolic.", "Spin–orbit coupling on its heavy atoms can change the masses markedly.", "Coordinates of k are in the reciprocal axes of the conventional cell.", "The remaining notes are on the crystal's structure and ground state.", "With spin–orbit coupling a gap in r²SCAN is usually too narrow, so it needn't be nearer the real one than the gap without."], "caution": "Some of these results are doubtful; see the notes after them.", "values": {"electron_mass_mₑ": 2.1, "electron_masses_by_direction_mₑ": {"at 2° from the normal to the bc plane": 0.76, "at 16° from [01−1]": 11, "at 3° from [011]": 35}, "electron_density_of_states_mass_mₑ": 2.7, "effective_density_of_conduction_states_at_300_K_per_cm3": 1.1e+20, "conduction_bottom_at": "zone-boundary point k = (0.5, 0.5, 0.5)", "distance_to_the_next_conduction_band_eV": 0.23, "hole_mass_mₑ": 6.6, "hole_masses_by_direction_mₑ": {"at 3° from a": 3.3, "at 3° from b": 8.4, "at 2° from the normal to the ab plane": 38}, "hole_density_of_states_mass_mₑ": 5.0, "effective_density_of_valence_states_at_300_K_per_cm3": 2.8e+20, "valence_top_at": "zone-boundary point k = (0.5, 0, 0)", "distance_to_the_next_valence_band_eV": 0.01}, "structure": {"cell": {"a": 6.997, "b": 11.549, "c": 14.632, "alpha": 79.22, "beta": 87.87, "gamma": 89.88}, "sites": [["Bi", "2i", 0.1557, 0.0075, 0.365], ["Bi", "2i", 0.1727, 0.4569, 0.8452], ["Bi", "2i", 0.2288, 0.1428, 0.8688], ["Bi", "2i", 0.2423, 0.3713, 0.6267], ["Bi", "2i", 0.3094, 0.2686, 0.0857], ["Bi", "2i", 0.3233, 0.6967, 0.6263], ["Se", "2i", 0.1861, 0.8182, 0.8125], ["Se", "2i", 0.196, 0.3191, 0.3291], ["Se", "2i", 0.259, 0.6621, 0.3993], ["Se", "2i", 0.2629, 0.9465, 0.1146], ["Se", "2i", 0.3185, 0.5771, 0.0795], ["Se", "2i", 0.3374, 0.0902, 0.5831], ["O", "2i", 0.0162, 0.7774, 0.8929], ["O", "2i", 0.0253, 0.3006, 0.4105], ["O", "2i", 0.0871, 0.5857, 0.3651], ["O", "2i", 0.0891, 0.887, 0.0673], ["O", "2i", 0.1007, 0.8711, 0.7082], ["O", "2i", 0.121, 0.3782, 0.2268], ["O", "2i", 0.145, 0.6307, 0.1359], ["O", "2i", 0.1787, 0.9876, 0.2108], ["O", "2i", 0.1769, 0.0206, 0.5299], ["O", "2i", 0.1804, 0.7928, 0.4112], ["O", "2i", 0.194, 0.3088, 0.7719], ["O", "2i", 0.2175, 0.1342, 0.6695], ["O", "2i", 0.23, 0.4634, 0.0362], ["O", "2i", 0.2348, 0.2813, 0.947], ["O", "2i", 0.2495, 0.5234, 0.6905], ["O", "2i", 0.2917, 0.1883, 0.3181], ["O", "2i", 0.3093, 0.701, 0.7914], ["O", "2i", 0.323, 0.5911, 0.5038], ["O", "2i", 0.3308, 0.9101, 0.8462], ["O", "2i", 0.3316, 0.0685, 0.0417], ["O", "2i", 0.379, 0.3924, 0.3588], ["O", "2i", 0.3912, 0.674, 0.988], ["O", "2i", 0.4211, 0.2063, 0.5125], ["O", "2i", 0.4356, 0.8512, 0.1385], ["O", "2i", 0.4436, 0.6715, 0.3259], ["O", "2i", 0.4915, 0.5243, 0.1476], ["O", "2i", 0.4931, 0.0043, 0.3791]], "relaxed_in": "r²SCAN", "starting_structure": "a guess, made by putting other elements into another crystal's structure, and relaxing or resizing it with learned potentials"}, "ground_state": {"method": "r²SCAN", "program": "dft", "energy_above_hull_meV_per_atom": 0, "magnetic_order": "none"}, "notes_on_the_results": {"notes": ["The remaining notes are on the crystal's structure and ground state.", "The ground state's band edges weren't searched for again with spin–orbit coupling, so its gap with that may be too wide.", "Without spin–orbit coupling, a wide gap in r²SCAN of an oxide of Bi is typically within about 10% of the measured edge of absorption."], "on_the_method": {"known_error": "We have no test on bands as narrow as its holes', whose masses depend strongly on the functional, and whose real carriers often hop as small polarons."}}, "run_times": {"this_property": ["r²SCAN single point with band energies, 5 runs (78 atoms, 12 k-points): from 35 s (bands at 28 k-points) to 8.2 min (bands at 320 k-points) on 16 vCPUs (AMD EPYC), summing to 22 min.", "BoltzTraP2, band interpolation and Boltzmann transport (78 atoms, 15 bands, 441 irreducible k-points): 4 s on 4 vCPUs (AMD EPYC).", "Together these used 6.0 vCPU-hours."]}}